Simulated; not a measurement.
{"material": "Fm-3m TiC(100) on C2/m MnPS₃(001)", "family": "metals on semiconductors and insulators", "design": {"substrate": "MnPS3", "film": "TiC", "fit": 1}, "method": "One abrupt interface between two stoichiometric slabs in vacuum, at 0 K, with the film strained to the substrate. Indices are on the axes of each space group's standard setting. Each crystal was relaxed beforehand in r²SCAN+rVV10 in VASP. The learned potential PET-MAD ranked its faces and endings, and with D3 chose the arrangement, and but for magnetic metals and some other magnets set the film's thinning and inner displacements and each slab's far face, which DFT holds as they are. r²SCAN+rVV10 in our DFT code (PAW, 480 eV, dipole correction) relaxed up to 6 Å on each side of the interface, and the same atoms of each slab alone, for up to three pairs of endings. The values are those of the pair with the highest work of separation less the cost of its two cuts, which is the potential's less what the bare slabs gain in DFT. Band edges are those of the unstrained bulk crystals in HSE06, plus any spin–orbit shift from r²SCAN in VASP, lined up by the atoms' potentials in each slab's middle, and followed to the interface along any field there.", "check_against_measurements": {"summary": "The barriers were compared with published measurements on 249 pairs, whatever face was measured and with a pair's two barriers related by its measured gap, and were 0.45 eV off for electrons and 0.53 for holes (root mean square), with the largest misses on wide gaps. Their differences between two substrates under one metal beat predicting none, though for electrons only narrowly without the gaps of over 5 eV, but those between two metals on one substrate didn't: they were 0.44 eV off against 0.38, though 70% of those measured at 0.2 eV or more had the right sign. The works were compared with those of 62 pairs, mostly from liquid drops on ceramics or glass and then raised by 28% (the median by which the solid metals' calculated surface energies exceed their liquids' measured surface tensions), and were 0.76 J/m² too high on average, most of all on nitrides, SiC and diamond, and their differences were worse than predicting none (1.04 against 0.54 J/m²). The dipole is unchecked. Where two metals' barriers were calculated to differ by 0.65 eV or more, the measured difference was typically a third of that, so a ranking of metals is the calculation's, and may not hold in real contacts. The 25 electron barriers that were calculated at 0.6 eV or less, with 1.5 eV or more for holes, were 0.5 eV too low on average. About a fifth of the library was added after this comparison: most of its magnets, ordered alloys and semimetals, every crystal of over 24 atoms, and those with Pr, Nd or a noble gas. Eleven electron barriers with those metals, seven of them Cr's, were then 0.77 eV off, or 0.43 without Cr on BN, which was 2.2 eV too low. Three more were stopped unfinished.", "properties": {"electron barrier": {"bar": "missed, with an error in a change of substrate of 0.63 eV, against a bar of 0.40 and 1.31 for predicting no change", "least_change_taken_as_resolved": "0.65 eV"}, "hole barrier": {"bar": "missed, with an error in a change of substrate of 0.80 eV, against a bar of 0.40 and 1.71 for predicting no change", "least_change_taken_as_resolved": "0.8 eV"}}, "failed": {"a barrier's change between two metals on one substrate": "an error of 0.44 eV, against a bar of 0.40 and 0.38 for predicting no change", "work of separation": "an error in a change of 1.04 J/m², against a bar of 0.45 and 0.54 for predicting no change"}}, "warnings": ["HSE06 can miss a magnet's gap by over 1 eV. It makes those of iron(III)'s and chromium(III)'s oxides too wide, and those of manganese(II)'s compounds too narrow.", "Nothing tests how far the two crystals would react in time, or whether this interface could be grown. Other faces, endings or oxygen contents can give very different values."], "caution": "Some of these results are doubtful; see the notes after them.", "substrate": {"formula": "MnPS3", "space_group": "C2/m", "lattice_lengths_A": [6.027, 10.438, 6.794], "face": "(001)", "cells_in_the_ending": 1, "outer_planes_before_relaxing": "S₃, P at 0.5 Å, Mn₂ at 1.6 Å, P at 2.7 Å", "on_the_relaxed_bare_face": "each element's outermost atom lies at a depth of 0.0 Å for S, 0.5 Å for P and 1.6 Å for Mn", "space_group_note": "The group is that without the spins. The cell was relaxed in a magnetic order of lower symmetry.", "hse06_gap_eV": 2.99, "r2scan_rvv10_gap_without_spin_orbit_coupling_eV": 1.91, "spin_orbit_coupling_included": false, "bare_ionisation_energy_eV": 6.69, "bare_electron_affinity_eV": 3.7}, "film": {"formula": "TiC", "space_group": "Fm-3m", "lattice_lengths_A": [4.326, 4.326, 4.326], "face": "(100)", "cells_in_the_ending": 1, "outer_planes_before_relaxing": "TiC, TiC at 2.2 Å", "on_the_relaxed_bare_face": "each element's outermost atom lies at a depth of 0.0 Å for C and 0.1 Å for Ti", "note": "The lattice lengths are the unstrained crystal's, and the bare levels the strained film's.", "bare_work_function_eV": 4.62}, "fit": "10 cells of TiC(100) on 3 of MnPS₃(001), with [01-1] along [100], in 94.4 Å² and 210 atoms; the film is strained by +2.4% and −1.5% in the plane and +0.0% along its normal", "values": {"electron_barrier_eV": 0.59, "hole_barrier_eV": 2.4, "work_of_separation_J_per_m2": 0.46, "shortest_distance_across_A": 2.91, "interface_dipole_eV": 0.32}, "standard_errors": {}, "definitions": {"electron_barrier_eV": "The substrate's conduction edge less the Fermi level.", "hole_barrier_eV": "The Fermi level less the substrate's valence edge.", "work_of_separation_J_per_m2": "The energy to part the interface into two relaxed slabs, with the film still strained.", "shortest_distance_across_A": "The shortest distance between an atom of the substrate and one of the film.", "interface_dipole_eV": "How far joining raises the film's levels against the substrate's, from where a common vacuum level puts them."}, "search": ["the learned potential PET-MAD, with D3's dispersion, relaxed 32 placings, and has a work of separation of 0.69 J/m² for this one", "MnPS₃ ends, before relaxing and in one cell of its face, in S₃, P at 0.5 Å, Mn₂ at 1.6 Å, P at 2.7 Å", "TiC ends, before relaxing and in one cell of its face, in TiC, TiC at 2.2 Å", "the potential has no spin, and was given Mg in place of Mn", "in the search, magnetic MnPS₃ kept its bulk's structure throughout"], "other_endings": [], "bonding": "shortest distance across 2.91 Å (Ti–S, the film's atom first); contacts within 1.17 times their covalent radii and 0.7 Å of both atoms' shortest: Ti–S 6.4 per nm² at 2.91–3.10 Å", "magnetism": ["bulk MnPS₃ is antiferromagnetic, with 4.4 µB on Mn, which came lowest from 10 collinear starts in VASP's r²SCAN before it was relaxed, though another nearly ties with it; longer and non-collinear orders weren't tried, and the real crystal's may differ", "in our DFT code's spheres, which differ from VASP's, its magnetic atoms nearest the interface have 4.3 µB on Mn, against 4.3 µB on Mn at the bare face; inside the slab they have 4.3 µB on Mn", "MnPS₃'s cells are counted as magnetic ones, and its slab's moments needn't cancel", "with spins started as in the bulk, the joined cell has 0.0 µB, and its parts 0.0"], "moments_of_the_structures_atoms_bohr_magnetons": [0.0, -0.0, -0.0, -0.0, 4.33, -4.33, 0.0, 0.0, 0.0, -0.0, -0.0, 0.0, -0.0, -0.0, 4.33, -4.33, -0.0, -0.0, 0.0, -0.0, -0.0, 0.0, -0.0, 0.0, 4.3, -4.28, -0.0, -0.0, -0.0, -0.0, 0.0, -0.0, 0.0, -0.0, 4.33, -4.33, -0.0, 0.0, 0.0, -0.0, -0.0, 0.0, 0.0, 0.0, 4.33, -4.33, -0.0, -0.0, 0.0, -0.0, -0.0, 0.0, 0.0, 0.0, 4.28, -4.3, -0.0, 0.0, 0.0, 0.0, 0.0, -0.0, -0.0, 0.0, 4.33, -4.33, 0.0, -0.0, 0.0, -0.0, -0.0, 0.0, -0.0, -0.0, 4.33, -4.33, 0.0, 0.0, 0.0, -0.0, 0.0, -0.0, -0.0, -0.0, 4.3, -4.3, 0.0, 0.0, -0.0, 0.0, -0.0, 0.0, 0.0, -0.0, -0.0, 0.0, 0.0, -0.0, 0.0, 0.0, -0.0, 0.0, -0.0, 0.0, -0.0, -0.0, 0.0, -0.0, -0.0, -0.0, 0.0, -0.0, -0.0, 0.0, -0.0, -0.0, -0.0, -0.0, -0.0, -0.0, -0.0, -0.0, 0.0, 0.0, -0.0, -0.0, -0.0, 0.0, -0.0, -0.0, -0.0, -0.0, -0.0, 0.0, -0.0, -0.0, -0.0, -0.0, 0.0, -0.0, -0.0, 0.0, 0.0, -0.0, -0.0, 0.0, -0.0, -0.0, 0.0, 0.0, -0.0, -0.0, -0.0, 0.0, -0.0, -0.0, -0.0, -0.0, 0.0, -0.0, -0.0, 0.0, -0.0, -0.0, -0.0, 0.0, -0.0, -0.0, -0.0, 0.0, -0.0, -0.0, 0.0, -0.0, -0.0, -0.0, -0.0, 0.0, -0.0, 0.0, 0.0, -0.0, -0.0, 0.0, 0.0, -0.0, -0.0, -0.0, -0.0, -0.0, 0.0, 0.0, -0.0, -0.0, 0.0, 0.0, 0.0, 0.0, -0.0, 0.0, -0.0, -0.0, -0.0, -0.0, -0.0, 0.0, -0.0, -0.0, 0.0, -0.0], "structure": {"cell_A": [[6.027, 0.0, 0.0], [3.014, 15.658, 0.0], [0.0, 0.0, 43.2]], "symbols": "S S S P Mn Mn P S S S S S S P Mn Mn P S S S S S S P Mn Mn P S S S S S S P Mn Mn P S S S S S S P Mn Mn P S S S S S S P Mn Mn P S S S S S S P Mn Mn P S S S S S S P Mn Mn P S S S S S S P Mn Mn P S S S Ti C Ti C Ti C Ti C Ti C Ti C Ti C Ti C Ti C Ti C Ti C Ti C Ti C Ti C Ti C Ti C Ti C Ti C Ti C Ti C Ti C Ti C Ti C Ti C Ti C Ti C Ti C Ti C Ti C Ti C Ti C Ti C Ti C Ti C Ti C Ti C Ti C Ti C Ti C Ti C Ti C Ti C Ti C Ti C Ti C Ti C Ti C Ti C Ti C Ti C Ti C Ti C Ti C Ti C Ti C Ti C Ti C Ti C Ti C Ti C", "substrate_atoms": 90, "positions_from_the_learned_potential_A": [[6.05, 8.74, 6.68], [3.03, 6.92, 6.68], [6.12, 5.22, 6.69], [2.06, 5.22, 7.2], [2.05, 8.69, 8.3], [5.07, 6.96, 8.3], [5.06, 10.44, 9.39], [7.02, 10.44, 9.91], [7.1, 6.92, 9.91], [4.09, 8.74, 9.91], [2.01, 8.74, 13.18], [5.02, 6.92, 13.18], [2.08, 5.22, 13.19], [4.04, 5.22, 13.7], [4.04, 8.69, 14.79], [7.05, 6.96, 14.79], [7.05, 10.44, 15.89], [2.98, 10.44, 16.4], [3.06, 6.92, 16.41], [6.07, 8.74, 16.41], [3.99, 8.74, 19.67], [7.01, 6.92, 19.67], [4.07, 5.22, 19.68], [6.03, 5.22, 20.19], [6.03, 8.69, 21.29], [3.01, 6.96, 21.29], [3.01, 10.44, 22.39], [4.97, 10.44, 22.9], [5.05, 6.92, 22.91], [2.03, 8.74, 22.91], [3.03, 3.52, 6.68], [6.05, 1.7, 6.68], [3.11, 0.0, 6.69], [5.07, 0.0, 7.2], [5.07, 3.48, 8.3], [2.05, 1.74, 8.3], [2.05, 5.22, 9.39], [4.01, 5.22, 9.91], [4.09, 1.7, 9.91], [1.07, 3.52, 9.91], [5.02, 3.52, 13.18], [2.01, 1.7, 13.18], [5.1, 0.0, 13.19], [1.03, 0.0, 13.7], [1.03, 3.48, 14.79], [4.04, 1.74, 14.79], [4.04, 5.22, 15.89], [6.0, 5.22, 16.4], [6.07, 1.7, 16.41], [3.06, 3.52, 16.41], [0.98, 3.52, 19.67], [3.99, 1.7, 19.67], [1.06, 0.0, 19.68], [3.02, 0.0, 20.19], [3.01, 3.48, 21.29], [6.03, 1.74, 21.29], [6.02, 5.22, 22.39], [1.96, 5.22, 22.9], [2.03, 1.7, 22.91], [5.05, 3.52, 22.91], [3.03, 13.96, 6.68], [6.05, 12.13, 6.68], [3.11, 10.44, 6.69], [5.07, 10.44, 7.2], [5.07, 13.91, 8.3], [8.08, 12.18, 8.3], [8.08, 15.66, 9.39], [4.01, 15.66, 9.91], [4.09, 12.13, 9.91], [7.1, 13.96, 9.91], [5.02, 13.96, 13.18], [8.03, 12.13, 13.18], [5.1, 10.44, 13.19], [7.06, 10.44, 13.7], [7.05, 13.91, 14.79], [4.04, 12.18, 14.79], [4.04, 15.66, 15.89], [6.0, 15.66, 16.4], [6.07, 12.13, 16.41], [3.06, 13.96, 16.41], [7.01, 13.96, 19.67], [3.99, 12.13, 19.67], [7.08, 10.44, 19.68], [3.02, 10.44, 20.19], [3.01, 13.91, 21.29], [6.03, 12.18, 21.29], [6.02, 15.66, 22.39], [7.99, 15.66, 22.9], [8.06, 12.13, 22.91], [5.05, 13.96, 22.91], [3.5, 0.54, 36.42], [5.01, 14.63, 36.52], [5.01, 14.63, 34.34], [3.5, 0.54, 34.35], [3.5, 0.54, 32.2], [5.01, 14.63, 32.2], [5.01, 14.63, 30.04], [3.5, 0.54, 30.04], [3.49, 0.54, 27.9], [5.01, 14.62, 27.87], [5.0, 14.61, 25.78], [3.49, 0.53, 25.75], [0.49, 0.54, 36.42], [8.02, 14.63, 36.52], [8.02, 14.63, 34.34], [0.49, 0.54, 34.35], [0.49, 0.54, 32.2], [8.02, 14.63, 32.2], [8.02, 14.63, 30.04], [0.49, 0.54, 30.04], [0.49, 0.54, 27.89], [8.02, 14.63, 27.87], [8.02, 14.65, 25.79], [0.49, 0.53, 25.75], [6.51, 3.67, 36.42], [5.01, 2.1, 36.52], [5.01, 2.1, 34.34], [6.51, 3.67, 34.35], [6.51, 3.67, 32.2], [5.01, 2.1, 32.2], [5.01, 2.1, 30.04], [6.51, 3.67, 30.04], [6.52, 3.67, 27.9], [5.01, 2.1, 27.87], [5.01, 2.11, 25.82], [6.53, 3.67, 25.76], [3.5, 3.67, 36.42], [1.99, 2.1, 36.52], [1.99, 2.1, 34.34], [3.5, 3.67, 34.35], [3.5, 3.67, 32.2], [1.99, 2.1, 32.2], [1.99, 2.1, 30.04], [3.5, 3.67, 30.04], [3.49, 3.67, 27.9], [1.99, 2.1, 27.88], [2.0, 2.09, 25.78], [3.49, 3.67, 25.76], [6.51, 6.8, 36.42], [5.01, 5.23, 36.52], [5.01, 5.23, 34.34], [6.51, 6.8, 34.35], [6.51, 6.8, 32.2], [5.01, 5.23, 32.2], [5.01, 5.24, 30.04], [6.51, 6.8, 30.04], [6.52, 6.8, 27.9], [5.01, 5.23, 27.88], [5.0, 5.24, 25.83], [6.53, 6.8, 25.76], [3.5, 6.8, 36.42], [1.99, 5.23, 36.52], [1.99, 5.23, 34.34], [3.5, 6.8, 34.35], [3.5, 6.8, 32.2], [1.99, 5.23, 32.2], [1.99, 5.24, 30.04], [3.5, 6.8, 30.04], [3.49, 6.8, 27.9], [1.99, 5.23, 27.88], [1.99, 5.24, 25.77], [3.49, 6.8, 25.76], [6.51, 9.93, 36.42], [5.01, 8.36, 36.52], [5.01, 8.37, 34.34], [6.51, 9.93, 34.35], [6.51, 9.93, 32.2], [5.01, 8.36, 32.2], [5.01, 8.37, 30.04], [6.51, 9.93, 30.04], [6.52, 9.93, 27.89], [5.01, 8.36, 27.87], [5.01, 8.36, 25.82], [6.52, 9.93, 25.75], [3.5, 9.93, 36.42], [1.99, 8.36, 36.52], [1.99, 8.37, 34.34], [3.5, 9.93, 34.35], [3.5, 9.93, 32.2], [1.99, 8.36, 32.2], [1.99, 8.37, 30.04], [3.5, 9.93, 30.04], [3.49, 9.93, 27.9], [1.99, 8.37, 27.88], [2.0, 8.38, 25.77], [3.49, 9.93, 25.75], [6.51, 13.06, 36.42], [5.01, 11.5, 36.52], [5.01, 11.5, 34.34], [6.51, 13.06, 34.35], [6.51, 13.06, 32.2], [5.01, 11.5, 32.2], [5.01, 11.5, 30.04], [6.51, 13.06, 30.04], [6.51, 13.06, 27.89], [5.01, 11.49, 27.87], [5.0, 11.48, 25.8], [6.52, 13.06, 25.74], [3.5, 13.06, 36.42], [8.02, 11.5, 36.52], [8.02, 11.5, 34.34], [3.5, 13.06, 34.35], [3.5, 13.06, 32.2], [8.02, 11.5, 32.2], [8.02, 11.5, 30.04], [3.5, 13.06, 30.04], [3.5, 13.06, 27.89], [8.02, 11.5, 27.87], [8.02, 11.52, 25.78], [3.5, 13.06, 25.74]], "relaxed_positions_A": [[6.05, 8.74, 6.68], [3.03, 6.92, 6.68], [6.12, 5.22, 6.69], [2.06, 5.22, 7.2], [2.05, 8.69, 8.3], [5.07, 6.96, 8.3], [5.06, 10.44, 9.39], [7.02, 10.44, 9.91], [7.1, 6.92, 9.91], [4.09, 8.74, 9.91], [2.01, 8.74, 13.18], [5.02, 6.92, 13.18], [2.08, 5.22, 13.19], [4.04, 5.22, 13.7], [4.04, 8.69, 14.79], [7.05, 6.96, 14.79], [7.05, 10.44, 15.89], [2.98, 10.44, 16.4], [3.06, 6.92, 16.41], [6.07, 8.74, 16.41], [4.0, 8.75, 19.64], [7.02, 6.92, 19.62], [4.08, 5.22, 19.62], [6.05, 5.22, 20.14], [6.04, 8.69, 21.25], [3.02, 6.95, 21.23], [3.02, 10.41, 22.39], [4.99, 10.47, 22.88], [5.03, 6.92, 22.8], [2.05, 8.68, 22.87], [3.03, 3.52, 6.68], [6.05, 1.7, 6.68], [3.11, 0.0, 6.69], [5.07, 0.0, 7.2], [5.07, 3.48, 8.3], [2.05, 1.74, 8.3], [2.05, 5.22, 9.39], [4.01, 5.22, 9.91], [4.09, 1.7, 9.91], [1.07, 3.52, 9.91], [5.02, 3.52, 13.18], [2.01, 1.7, 13.18], [5.1, 0.0, 13.19], [1.03, 0.0, 13.7], [1.03, 3.48, 14.79], [4.04, 1.74, 14.79], [4.04, 5.22, 15.89], [6.0, 5.22, 16.4], [6.07, 1.7, 16.41], [3.06, 3.52, 16.41], [1.0, 3.52, 19.62], [4.0, 1.69, 19.64], [1.05, -0.0, 19.67], [3.01, 0.01, 20.19], [3.02, 3.49, 21.23], [6.04, 1.74, 21.25], [6.04, 5.22, 22.33], [1.97, 5.22, 22.89], [2.05, 1.77, 22.87], [5.03, 3.52, 22.8], [3.03, 13.96, 6.68], [6.05, 12.13, 6.68], [3.11, 10.44, 6.69], [5.07, 10.44, 7.2], [5.07, 13.91, 8.3], [8.08, 12.18, 8.3], [8.08, 15.66, 9.39], [4.01, 15.66, 9.91], [4.09, 12.13, 9.91], [7.1, 13.96, 9.91], [5.02, 13.96, 13.18], [8.03, 12.13, 13.18], [5.1, 10.44, 13.19], [7.06, 10.44, 13.7], [7.05, 13.91, 14.79], [4.04, 12.18, 14.79], [4.04, 15.66, 15.89], [6.0, 15.66, 16.4], [6.07, 12.13, 16.41], [3.06, 13.96, 16.41], [6.99, 13.95, 19.68], [3.98, 12.14, 19.69], [7.07, 10.44, 19.67], [3.01, 10.43, 20.19], [3.0, 13.91, 21.28], [6.01, 12.18, 21.28], [6.03, 15.69, 22.39], [8.0, 15.62, 22.88], [8.03, 12.08, 22.94], [5.01, 14.02, 22.93], [3.5, 0.54, 36.44], [5.01, 14.63, 36.54], [5.01, 14.63, 34.36], [3.5, 0.54, 34.37], [3.5, 0.54, 32.22], [5.01, 14.63, 32.22], [5.01, 14.63, 30.06], [3.5, 0.54, 30.05], [3.49, 0.53, 27.92], [5.01, 14.63, 27.89], [5.0, 14.61, 25.81], [3.5, 0.54, 25.73], [0.48, 0.54, 36.44], [8.02, 14.63, 36.54], [8.02, 14.63, 34.36], [0.48, 0.54, 34.37], [0.49, 0.54, 32.22], [8.02, 14.63, 32.22], [8.02, 14.63, 30.06], [0.49, 0.54, 30.05], [0.49, 0.54, 27.92], [8.02, 14.63, 27.89], [8.02, 14.65, 25.82], [0.49, 0.54, 25.74], [6.51, 3.67, 36.44], [5.01, 2.1, 36.54], [5.01, 2.1, 34.36], [6.51, 3.67, 34.37], [6.51, 3.67, 32.22], [5.01, 2.1, 32.22], [5.01, 2.1, 30.06], [6.51, 3.67, 30.05], [6.52, 3.67, 27.92], [5.01, 2.1, 27.9], [5.01, 2.12, 25.84], [6.51, 3.67, 25.74], [3.5, 3.67, 36.44], [1.99, 2.1, 36.54], [1.99, 2.1, 34.36], [3.5, 3.67, 34.37], [3.5, 3.67, 32.22], [1.99, 2.1, 32.22], [1.99, 2.1, 30.06], [3.5, 3.67, 30.05], [3.49, 3.67, 27.92], [1.99, 2.1, 27.89], [2.0, 2.09, 25.8], [3.5, 3.67, 25.74], [6.51, 6.8, 36.44], [5.01, 5.23, 36.54], [5.01, 5.24, 34.36], [6.51, 6.8, 34.37], [6.51, 6.8, 32.22], [5.01, 5.23, 32.22], [5.01, 5.23, 30.07], [6.51, 6.8, 30.05], [6.52, 6.8, 27.92], [5.01, 5.23, 27.9], [5.0, 5.24, 25.85], [6.51, 6.8, 25.74], [3.5, 6.8, 36.44], [1.99, 5.23, 36.54], [1.99, 5.24, 34.36], [3.5, 6.8, 34.37], [3.5, 6.8, 32.22], [1.99, 5.23, 32.22], [1.99, 5.23, 30.06], [3.5, 6.8, 30.05], [3.49, 6.8, 27.92], [1.99, 5.23, 27.89], [1.99, 5.23, 25.8], [3.5, 6.8, 25.74], [6.51, 9.93, 36.44], [5.01, 8.37, 36.54], [5.01, 8.37, 34.36], [6.51, 9.93, 34.37], [6.51, 9.93, 32.22], [5.01, 8.36, 32.22], [5.01, 8.37, 30.06], [6.51, 9.93, 30.05], [6.52, 9.93, 27.92], [5.01, 8.37, 27.9], [5.01, 8.35, 25.84], [6.51, 9.93, 25.74], [3.5, 9.93, 36.44], [1.99, 8.37, 36.54], [1.99, 8.37, 34.36], [3.5, 9.93, 34.37], [3.5, 9.93, 32.22], [1.99, 8.36, 32.22], [1.99, 8.37, 30.06], [3.5, 9.93, 30.05], [3.49, 9.93, 27.92], [1.99, 8.37, 27.89], [2.0, 8.38, 25.8], [3.5, 9.93, 25.73], [6.51, 13.06, 36.44], [5.01, 11.5, 36.54], [5.01, 11.5, 34.36], [6.51, 13.06, 34.37], [6.51, 13.06, 32.22], [5.01, 11.5, 32.22], [5.01, 11.5, 30.06], [6.51, 13.06, 30.05], [6.51, 13.06, 27.92], [5.01, 11.5, 27.89], [5.01, 11.48, 25.82], [6.52, 13.06, 25.73], [3.5, 13.06, 36.44], [8.02, 11.5, 36.54], [8.02, 11.5, 34.36], [3.5, 13.06, 34.37], [3.5, 13.06, 32.22], [8.02, 11.5, 32.22], [8.02, 11.5, 30.06], [3.5, 13.06, 30.05], [3.5, 13.06, 27.92], [8.02, 11.5, 27.89], [8.02, 11.52, 25.8], [3.5, 13.06, 25.74]], "largest_force_eV_per_A": 0.078}, "notes_on_the_results": {"known_limit": "Against measurements of liquid metals on crystals with a gap, this method's works of separation did worse than predicting no change. They are those of ideal, clean faces, and can be many times the measured ones, above all on diamond, SiC and nitrides. "}, "run_times": ["structure search with the learned potential PET-MAD and D3 (210 atoms): 261 s on 16 vCPUs (AMD EPYC).", "r²SCAN+rVV10 potentials and edges of a bulk crystal in our DFT code (10 atoms): 22 s on 16 vCPUs (AMD EPYC).", "HSE06 band edges of a bulk crystal in our DFT code (10 atoms): 52 s on 16 vCPUs (AMD EPYC).", "r²SCAN+rVV10 relaxation of a slab in our DFT code (210 atoms): 996 s on 60 vCPUs (AMD EPYC).", "r²SCAN+rVV10 single point of a slab in our DFT code (210 atoms): 1,128 s on 60 vCPUs (Intel Xeon).", "r²SCAN+rVV10 relaxation of a slab in our DFT code, 2 runs (90 to 120 atoms): 100 to 166 s each on 16 vCPUs (AMD EPYC).", "r²SCAN+rVV10 single point of a slab in our DFT code, 2 runs (90 to 120 atoms): 110 to 117 s each on 16 vCPUs (AMD EPYC)."]}